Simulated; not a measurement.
{"formula": "LiMgPd2In2", "space_group": "P-3m1", "property": "Bader charges", "method": {"name": "r²SCAN, with Bader's analysis of the density", "program": "our DFT code", "known_error": "In our tests on over 100 crystals, our DFT code's and VASP's mean charges of an element differed by 0.01 e in the median, and by about 0.3 e at most, in perchlorates, where our DFT code's match a calculation with all the electrons."}, "notes": ["A Bader charge is not an oxidation state: in a salt it's usually smaller, and in an alloy it also counts how the atoms share the space.", "Our own script averages the atoms' charges, and gives any maximum of the density on a bond between two like atoms of a non-metal or metalloid to those atoms.", "Electrons between the atoms, as in an electride, count as an atom's unless the density has a maximum there."], "structure": {"cell": {"a": 4.581, "c": 5.617}, "sites": [["Li", "1a", 0, 0, 0], ["Mg", "1b", 0, 0, 0.5], ["Pd", "2d", "1/3", "2/3", 0.3266], ["In", "2d", "1/3", "2/3", 0.8251]], "relaxed_in": "r²SCAN", "starting_structure": "a guess, made by putting other elements into another crystal's structure, and relaxing or resizing it with learned potentials"}, "values": {"mean_charges_e": {"Li": 0.85, "Mg": 1.56, "Pd": -1.25, "In": 0.05}, "mean_basin_volumes_Å3": {"Li": 3.5, "Mg": 6.2, "Pd": 24.4, "In": 21.8}}, "ground_state": {"method": "r²SCAN", "program": "our DFT code", "energy_above_hull_meV_per_atom": 0, "magnetic_order": "none"}, "run_times": {"this_property": ["Our DFT code, r²SCAN single point with Bader charges (6 atoms, 972 k-points): 7 s on 4 vCPUs (AMD EPYC)."]}}